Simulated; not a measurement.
{"material": "Fm-3m LaSb(100) on Pbcn BiVO₄(010)", "family": "metals on semiconductors and insulators", "design": {"substrate": "BiVO4 Pbcn", "film": "LaSb", "fit": 1}, "method": "One abrupt interface between two stoichiometric slabs in vacuum, at 0 K, with the film strained to the substrate. Indices are on the axes of each space group's standard setting. Each crystal was relaxed beforehand in r²SCAN+rVV10 in VASP. The learned potential PET-MAD ranked its faces and endings, and with D3 chose the arrangement, and but for magnetic metals and some other magnets set the film's thinning and inner displacements and each slab's far face, which DFT holds as they are. r²SCAN+rVV10 in our DFT code (PAW, 480 eV, dipole correction) relaxed up to 6 Å on each side of the interface, and the same atoms of each slab alone, for up to three pairs of endings. The values are those of the pair with the highest work of separation less the cost of its two cuts, which is the potential's less what the bare slabs gain in DFT. Band edges are those of the unstrained bulk crystals in HSE06, plus any spin–orbit shift, lined up by the atoms' potentials in each slab's middle, and followed to the interface along any field there. The spin–orbit shifts of BiVO₄ are HSE06's own, on that build. They're how far the whole zone's edges move, against the mean potential, when the coupling is turned on.", "check_against_measurements": {"summary": "The barriers were compared with published measurements on 249 pairs, whatever face was measured and with a pair's two barriers related by its measured gap, and were 0.45 eV off for electrons and 0.53 for holes (root mean square), with the largest misses on wide gaps. Their differences between two substrates under one metal beat predicting none, though for electrons only narrowly without the gaps of over 5 eV, but those between two metals on one substrate didn't: they were 0.44 eV off against 0.38, though 70% of those measured at 0.2 eV or more had the right sign. The works were compared with those of 62 pairs, mostly from liquid drops on ceramics or glass and then raised by 28% (the median by which the solid metals' calculated surface energies exceed their liquids' measured surface tensions), and were 0.76 J/m² too high on average, most of all on nitrides, SiC and diamond, and their differences were worse than predicting none (1.04 against 0.54 J/m²). The dipole is unchecked. Where two metals' barriers were calculated to differ by 0.65 eV or more, the measured difference was typically a third of that, so a ranking of metals is the calculation's, and may not hold in real contacts. The 25 electron barriers that were calculated at 0.6 eV or less, with 1.5 eV or more for holes, were 0.5 eV too low on average. About a fifth of the library was added after this comparison: most of its magnets, ordered alloys and semimetals, every crystal of over 24 atoms, and those with Pr, Nd or a noble gas. Eleven electron barriers with those metals, seven of them Cr's, were then 0.77 eV off, or 0.43 without Cr on BN, which was 2.2 eV too low. Three more were stopped unfinished.", "properties": {"electron barrier": {"bar": "missed, with an error in a change of substrate of 0.63 eV, against a bar of 0.40 and 1.31 for predicting no change", "least_change_taken_as_resolved": "0.65 eV"}, "hole barrier": {"bar": "missed, with an error in a change of substrate of 0.80 eV, against a bar of 0.40 and 1.71 for predicting no change", "least_change_taken_as_resolved": "0.8 eV"}}, "failed": {"a barrier's change between two metals on one substrate": "an error of 0.44 eV, against a bar of 0.40 and 0.38 for predicting no change", "work of separation": "an error in a change of 1.04 J/m², against a bar of 0.45 and 0.54 for predicting no change"}}, "known_limit": "Against measurements of liquid metals on crystals with a gap, this method's works of separation did worse than predicting no change. They are those of ideal, clean faces, and can be many times the measured ones, above all on diamond, SiC and nitrides.", "warnings": ["Nothing tests how far the two crystals would react in time, or whether this interface could be grown. Other faces, endings or oxygen contents can give very different values."], "caution": "Some of these results are doubtful; see the notes after them.", "substrate": {"formula": "BiVO4", "space_group": "Pbcn", "lattice_lengths_A": [5.014, 11.925, 5.257], "face": "(010)", "cells_in_the_ending": 1, "outer_planes_before_relaxing": "O₂, BiV at 1.0 Å, O₂ at 1.9 Å, O₂ at 2.7 Å", "on_the_relaxed_bare_face": "each element's outermost atom lies at a depth of 0.0 Å for O, 0.9 Å for V and 1.0 Å for Bi", "hse06_gap_eV": 3.38, "r2scan_rvv10_gap_without_spin_orbit_coupling_eV": 2.7, "spin_orbit_coupling_included": true, "bare_ionisation_energy_eV": 8.1, "bare_electron_affinity_eV": 4.72}, "film": {"formula": "LaSb", "space_group": "Fm-3m", "lattice_lengths_A": [6.539, 6.539, 6.539], "face": "(100)", "cells_in_the_ending": 1, "outer_planes_before_relaxing": "LaSb, LaSb at 3.3 Å", "on_the_relaxed_bare_face": "each element's outermost atom lies at a depth of 0.0 Å for Sb and 0.1 Å for La", "note": "The lattice lengths are the unstrained crystal's, and the bare levels the strained film's.", "bare_work_function_eV": 3.82}, "fit": "5 cells of LaSb(100) on 4 of BiVO₄(010), with [031] along [100], in 105.4 Å² and 232 atoms; the film is strained by +1.7% and −3.0% in the plane and +0.4% along its normal", "values": {"electron_barrier_eV": 0.18, "hole_barrier_eV": 3.2, "work_of_separation_J_per_m2": 0.77, "shortest_distance_across_A": 2.49, "interface_dipole_eV": -1.08}, "standard_errors": {"electron_barrier_eV": 0.2, "hole_barrier_eV": 0.2, "interface_dipole_eV": 0.2}, "definitions": {"electron_barrier_eV": "The substrate's conduction edge less the Fermi level.", "hole_barrier_eV": "The Fermi level less the substrate's valence edge.", "work_of_separation_J_per_m2": "The energy to part the interface into two relaxed slabs, with the film still strained.", "shortest_distance_across_A": "The shortest distance between an atom of the substrate and one of the film.", "interface_dipole_eV": "How far joining raises the film's levels against the substrate's, from where a common vacuum level puts them.", "standard_errors": "Rough allowances for tied endings, a field in a slab, charge in r²SCAN's bands or a semimetal's gap on the k-mesh. They aren't statistical, and leave out the method's own error."}, "search": ["the learned potential PET-MAD, with D3's dispersion, relaxed 32 placings, and has a work of separation of 1.00 J/m² for this one", "BiVO₄ ends, before relaxing and in one cell of its face, in O₂, BiV at 1.0 Å, O₂ at 1.9 Å, O₂ at 2.7 Å", "LaSb ends, before relaxing and in one cell of its face, in LaSb, LaSb at 3.3 Å"], "other_endings": [], "bonding": "shortest distance across 2.49 Å (La–O, the film's atom first); contacts within 1.17 times their covalent radii and 0.7 Å of both atoms' shortest: La–O 7.6 per nm² at 2.49–2.79 Å", "structure": {"cell_A": [[10.028, 0.0, 0.0], [0.0, 10.513, 0.0], [0.0, 0.0, 48.0]], "symbols": "O O Bi V O O O O V Bi O O O O Bi V O O O O V Bi O O O O Bi V O O O O V Bi O O O O Bi V O O O O V Bi O O O O Bi V O O O O V Bi O O O O Bi V O O O O V Bi O O O O Bi V O O O O V Bi O O O O Bi V O O O O V Bi O O O O Bi V O O O O V Bi O O O O Bi V O O O O V Bi O O O O Bi V O O O O V Bi O O O O Bi V O O O O V Bi O O O O Bi V O O O O V Bi O O O O Bi V O O O O V Bi O O O O Bi V O O O O V Bi O O O O Bi V O O O O V Bi O O La Sb La Sb La Sb La Sb La Sb La Sb La Sb La Sb La Sb La Sb La Sb La Sb La Sb La Sb La Sb La Sb La Sb La Sb La Sb La Sb", "substrate_atoms": 192, "positions_from_the_learned_potential_A": [[3.27, 0.2, 6.6], [1.74, 2.43, 6.6], [0.0, 3.94, 7.57], [2.51, 1.31, 7.55], [3.79, 2.21, 8.46], [1.23, 0.42, 8.47], [1.2, 3.08, 9.32], [3.82, 4.8, 9.31], [2.51, 3.94, 10.15], [10.03, 1.32, 10.26], [1.79, 5.05, 11.19], [3.22, 2.84, 11.19], [0.74, 2.41, 12.54], [4.28, 0.21, 12.54], [2.51, 3.94, 13.44], [0.0, 1.31, 13.59], [1.28, 0.44, 14.45], [3.74, 2.19, 14.45], [3.74, 4.82, 15.26], [1.28, 3.07, 15.26], [0.0, 3.94, 16.11], [2.51, 1.31, 16.26], [4.28, 2.84, 17.16], [0.74, 5.04, 17.16], [3.24, 0.21, 18.51], [1.77, 2.41, 18.51], [0.0, 3.94, 19.4], [2.51, 1.31, 19.55], [3.79, 2.19, 20.41], [1.23, 0.44, 20.41], [1.23, 3.07, 21.22], [3.79, 4.82, 21.22], [2.51, 3.94, 22.07], [0.0, 1.31, 22.23], [1.77, 5.04, 23.12], [3.24, 2.84, 23.12], [0.76, 2.4, 24.58], [4.3, 0.14, 24.63], [2.51, 3.95, 25.31], [0.04, 1.27, 25.59], [1.43, 0.46, 26.38], [3.74, 2.19, 26.36], [3.74, 4.74, 27.34], [1.29, 3.16, 27.35], [9.97, 4.1, 27.98], [2.61, 1.35, 28.11], [4.6, 2.49, 29.0], [0.41, 5.41, 28.99], [3.27, 5.45, 6.6], [1.74, 7.69, 6.6], [0.0, 9.2, 7.57], [2.51, 6.57, 7.55], [3.79, 7.46, 8.46], [1.23, 5.67, 8.47], [1.2, 8.34, 9.32], [3.82, 10.06, 9.31], [2.51, 9.2, 10.15], [10.03, 6.57, 10.26], [1.79, 10.3, 11.19], [3.22, 8.1, 11.19], [0.74, 7.67, 12.54], [4.28, 5.47, 12.54], [2.51, 9.2, 13.44], [0.0, 6.57, 13.59], [1.28, 5.69, 14.45], [3.74, 7.45, 14.45], [3.74, 10.08, 15.26], [1.28, 8.32, 15.26], [0.0, 9.2, 16.11], [2.51, 6.57, 16.26], [4.28, 8.1, 17.16], [0.74, 10.3, 17.16], [3.24, 5.47, 18.51], [1.77, 7.67, 18.51], [0.0, 9.2, 19.4], [2.51, 6.57, 19.55], [3.79, 7.45, 20.41], [1.23, 5.69, 20.41], [1.23, 8.32, 21.22], [3.79, 10.08, 21.22], [2.51, 9.2, 22.07], [0.0, 6.57, 22.23], [1.77, 10.3, 23.12], [3.24, 8.1, 23.12], [0.72, 7.74, 24.62], [4.25, 5.49, 24.59], [2.51, 9.2, 25.26], [9.97, 6.58, 25.55], [1.28, 5.7, 26.36], [3.59, 7.43, 26.39], [3.91, 10.09, 27.51], [1.12, 8.32, 27.51], [9.97, 9.35, 28.28], [2.41, 6.54, 28.11], [4.27, 7.85, 29.22], [0.73, 0.04, 29.22], [8.28, 0.2, 6.6], [6.75, 2.43, 6.6], [5.01, 3.94, 7.57], [7.52, 1.31, 7.55], [8.8, 2.21, 8.46], [6.24, 0.42, 8.47], [6.21, 3.08, 9.32], [8.83, 4.8, 9.31], [7.52, 3.94, 10.15], [5.01, 1.32, 10.26], [6.81, 5.05, 11.19], [8.24, 2.84, 11.19], [5.75, 2.41, 12.54], [9.29, 0.21, 12.54], [7.52, 3.94, 13.44], [5.01, 1.31, 13.59], [6.29, 0.44, 14.45], [8.75, 2.19, 14.45], [8.75, 4.82, 15.26], [6.29, 3.07, 15.26], [5.01, 3.94, 16.11], [7.52, 1.31, 16.26], [9.29, 2.84, 17.16], [5.75, 5.04, 17.16], [8.26, 0.21, 18.51], [6.78, 2.41, 18.51], [5.01, 3.94, 19.4], [7.52, 1.31, 19.55], [8.8, 2.19, 20.41], [6.24, 0.44, 20.41], [6.24, 3.07, 21.22], [8.8, 4.82, 21.22], [7.52, 3.94, 22.07], [5.01, 1.31, 22.23], [6.78, 5.04, 23.12], [8.26, 2.84, 23.12], [5.75, 2.35, 24.43], [9.32, 0.19, 24.53], [7.52, 3.95, 25.24], [5.08, 1.31, 25.56], [6.4, 0.41, 26.36], [8.81, 2.25, 26.41], [8.75, 4.91, 26.97], [6.29, 2.97, 26.97], [5.08, 3.79, 27.98], [7.58, 1.33, 28.03], [9.11, 3.22, 29.1], [5.94, 4.67, 29.1], [8.28, 5.45, 6.6], [6.75, 7.69, 6.6], [5.01, 9.2, 7.57], [7.52, 6.57, 7.55], [8.8, 7.46, 8.46], [6.24, 5.67, 8.47], [6.21, 8.34, 9.32], [8.83, 10.06, 9.31], [7.52, 9.2, 10.15], [5.01, 6.57, 10.26], [6.81, 10.3, 11.19], [8.24, 8.1, 11.19], [5.75, 7.67, 12.54], [9.29, 5.47, 12.54], [7.52, 9.2, 13.44], [5.01, 6.57, 13.59], [6.29, 5.69, 14.45], [8.75, 7.45, 14.45], [8.75, 10.08, 15.26], [6.29, 8.32, 15.26], [5.01, 9.2, 16.11], [7.52, 6.57, 16.26], [9.29, 8.1, 17.16], [5.75, 10.3, 17.16], [8.26, 5.47, 18.51], [6.78, 7.67, 18.51], [5.01, 9.2, 19.4], [7.52, 6.57, 19.55], [8.8, 7.45, 20.41], [6.24, 5.69, 20.41], [6.24, 8.32, 21.22], [8.8, 10.08, 21.22], [7.52, 9.2, 22.07], [5.01, 6.57, 22.23], [6.78, 10.3, 23.12], [8.26, 8.1, 23.12], [5.73, 7.69, 24.53], [9.29, 5.54, 24.43], [7.52, 9.2, 25.24], [4.98, 6.62, 25.6], [6.25, 5.64, 26.4], [8.66, 7.48, 26.37], [8.94, 10.25, 27.15], [6.1, 8.15, 27.16], [5.07, 9.05, 28.29], [7.47, 6.55, 28.04], [8.79, 8.52, 29.17], [6.25, 9.88, 29.18], [2.52, 3.95, 41.23], [3.52, 7.1, 41.4], [3.52, 7.11, 38.1], [2.51, 3.95, 38.07], [2.52, 3.95, 34.77], [3.55, 7.12, 34.87], [3.65, 7.23, 31.55], [2.52, 3.97, 31.53], [4.52, 10.26, 41.23], [5.53, 2.9, 41.4], [5.53, 2.9, 38.1], [4.52, 10.26, 38.07], [4.53, 10.3, 34.81], [5.52, 2.93, 34.83], [5.46, 3.02, 31.22], [4.4, 10.39, 31.68], [8.53, 1.85, 41.23], [9.54, 5.0, 41.4], [9.54, 5.0, 38.1], [8.53, 1.85, 38.07], [8.51, 1.85, 34.8], [9.54, 4.97, 34.83], [9.6, 4.88, 31.23], [8.38, 1.75, 31.63], [0.51, 8.16, 41.23], [1.52, 0.8, 41.4], [1.52, 0.8, 38.1], [0.51, 8.15, 38.07], [0.5, 8.12, 34.82], [1.48, 0.79, 34.86], [1.38, 0.66, 31.54], [0.62, 8.03, 31.68], [6.53, 6.06, 41.23], [7.53, 9.21, 41.4], [7.53, 9.21, 38.1], [6.53, 6.05, 38.07], [6.56, 6.06, 34.81], [7.53, 9.21, 34.84], [7.53, 9.21, 31.24], [6.67, 6.16, 31.63]], "relaxed_positions_A": [[3.27, 0.2, 6.6], [1.74, 2.43, 6.6], [0.0, 3.94, 7.57], [2.51, 1.31, 7.55], [3.79, 2.21, 8.46], [1.23, 0.42, 8.47], [1.2, 3.08, 9.32], [3.82, 4.8, 9.31], [2.51, 3.94, 10.15], [10.03, 1.32, 10.26], [1.79, 5.05, 11.19], [3.22, 2.84, 11.19], [0.74, 2.41, 12.54], [4.28, 0.21, 12.54], [2.51, 3.94, 13.44], [0.0, 1.31, 13.59], [1.28, 0.44, 14.45], [3.74, 2.19, 14.45], [3.74, 4.82, 15.26], [1.28, 3.07, 15.26], [0.0, 3.94, 16.11], [2.51, 1.31, 16.26], [4.28, 2.84, 17.16], [0.74, 5.04, 17.16], [3.24, 0.21, 18.51], [1.77, 2.41, 18.51], [0.0, 3.94, 19.4], [2.51, 1.31, 19.55], [3.79, 2.19, 20.41], [1.23, 0.44, 20.41], [1.23, 3.07, 21.22], [3.79, 4.82, 21.22], [2.51, 3.94, 22.07], [0.0, 1.31, 22.23], [1.77, 5.04, 23.12], [3.24, 2.84, 23.12], [0.76, 2.39, 24.54], [4.28, 0.16, 24.57], [2.51, 3.95, 25.41], [0.04, 1.27, 25.57], [1.41, 0.47, 26.4], [3.75, 2.18, 26.38], [3.71, 4.72, 27.33], [1.31, 3.17, 27.33], [9.97, 4.1, 27.95], [2.66, 1.33, 28.18], [4.63, 2.47, 28.97], [0.39, 5.42, 28.97], [3.27, 5.45, 6.6], [1.74, 7.69, 6.6], [0.0, 9.2, 7.57], [2.51, 6.57, 7.55], [3.79, 7.46, 8.46], [1.23, 5.67, 8.47], [1.2, 8.34, 9.32], [3.82, 10.06, 9.31], [2.51, 9.2, 10.15], [10.03, 6.57, 10.26], [1.79, 10.3, 11.19], [3.22, 8.1, 11.19], [0.74, 7.67, 12.54], [4.28, 5.47, 12.54], [2.51, 9.2, 13.44], [0.0, 6.57, 13.59], [1.28, 5.69, 14.45], [3.74, 7.45, 14.45], [3.74, 10.08, 15.26], [1.28, 8.32, 15.26], [0.0, 9.2, 16.11], [2.51, 6.57, 16.26], [4.28, 8.1, 17.16], [0.74, 10.3, 17.16], [3.24, 5.47, 18.51], [1.77, 7.67, 18.51], [0.0, 9.2, 19.4], [2.51, 6.57, 19.55], [3.79, 7.45, 20.41], [1.23, 5.69, 20.41], [1.23, 8.32, 21.22], [3.79, 10.08, 21.22], [2.51, 9.2, 22.07], [0.0, 6.57, 22.23], [1.77, 10.3, 23.12], [3.24, 8.1, 23.12], [0.74, 7.73, 24.57], [4.25, 5.5, 24.54], [2.51, 9.2, 25.36], [9.98, 6.58, 25.53], [1.27, 5.71, 26.38], [3.61, 7.42, 26.4], [3.87, 10.07, 27.44], [1.15, 8.34, 27.44], [9.96, 9.34, 28.24], [2.36, 6.56, 28.18], [4.34, 7.87, 29.2], [0.67, 0.02, 29.2], [8.28, 0.2, 6.6], [6.75, 2.43, 6.6], [5.01, 3.94, 7.57], [7.52, 1.31, 7.55], [8.8, 2.21, 8.46], [6.24, 0.42, 8.47], [6.21, 3.08, 9.32], [8.83, 4.8, 9.31], [7.52, 3.94, 10.15], [5.01, 1.32, 10.26], [6.81, 5.05, 11.19], [8.24, 2.84, 11.19], [5.75, 2.41, 12.54], [9.29, 0.21, 12.54], [7.52, 3.94, 13.44], [5.01, 1.31, 13.59], [6.29, 0.44, 14.45], [8.75, 2.19, 14.45], [8.75, 4.82, 15.26], [6.29, 3.07, 15.26], [5.01, 3.94, 16.11], [7.52, 1.31, 16.26], [9.29, 2.84, 17.16], [5.75, 5.04, 17.16], [8.26, 0.21, 18.51], [6.78, 2.41, 18.51], [5.01, 3.94, 19.4], [7.52, 1.31, 19.55], [8.8, 2.19, 20.41], [6.24, 0.44, 20.41], [6.24, 3.07, 21.22], [8.8, 4.82, 21.22], [7.52, 3.94, 22.07], [5.01, 1.31, 22.23], [6.78, 5.04, 23.12], [8.26, 2.84, 23.12], [5.74, 2.35, 24.39], [9.31, 0.2, 24.5], [7.52, 3.95, 25.28], [5.06, 1.3, 25.53], [6.36, 0.41, 26.35], [8.82, 2.25, 26.4], [8.74, 4.91, 26.95], [6.3, 2.98, 26.95], [5.08, 3.79, 27.95], [7.58, 1.33, 28.07], [9.09, 3.2, 29.04], [5.96, 4.68, 29.04], [8.28, 5.45, 6.6], [6.75, 7.69, 6.6], [5.01, 9.2, 7.57], [7.52, 6.57, 7.55], [8.8, 7.46, 8.46], [6.24, 5.67, 8.47], [6.21, 8.34, 9.32], [8.83, 10.06, 9.31], [7.52, 9.2, 10.15], [5.01, 6.57, 10.26], [6.81, 10.3, 11.19], [8.24, 8.1, 11.19], [5.75, 7.67, 12.54], [9.29, 5.47, 12.54], [7.52, 9.2, 13.44], [5.01, 6.57, 13.59], [6.29, 5.69, 14.45], [8.75, 7.45, 14.45], [8.75, 10.08, 15.26], [6.29, 8.32, 15.26], [5.01, 9.2, 16.11], [7.52, 6.57, 16.26], [9.29, 8.1, 17.16], [5.75, 10.3, 17.16], [8.26, 5.47, 18.51], [6.78, 7.67, 18.51], [5.01, 9.2, 19.4], [7.52, 6.57, 19.55], [8.8, 7.45, 20.41], [6.24, 5.69, 20.41], [6.24, 8.32, 21.22], [8.8, 10.08, 21.22], [7.52, 9.2, 22.07], [5.01, 6.57, 22.23], [6.78, 10.3, 23.12], [8.26, 8.1, 23.12], [5.73, 7.69, 24.5], [9.3, 5.54, 24.4], [7.52, 9.2, 25.29], [4.98, 6.62, 25.57], [6.22, 5.64, 26.39], [8.69, 7.48, 26.35], [8.9, 10.24, 27.12], [6.14, 8.16, 27.13], [5.09, 9.06, 28.24], [7.47, 6.56, 28.08], [8.79, 8.48, 29.13], [6.25, 9.92, 29.13], [2.51, 3.95, 41.15], [3.52, 7.11, 41.32], [3.52, 7.11, 38.02], [2.51, 3.95, 37.99], [2.51, 3.95, 34.69], [3.54, 7.11, 34.78], [3.66, 7.23, 31.55], [2.51, 3.95, 31.4], [4.52, 10.26, 41.15], [5.52, 2.9, 41.32], [5.52, 2.9, 38.02], [4.52, 10.26, 37.99], [4.53, 10.3, 34.74], [5.52, 2.94, 34.71], [5.46, 3.06, 31.24], [4.37, 10.44, 31.57], [8.53, 1.85, 41.15], [9.53, 5.0, 41.32], [9.53, 5.0, 38.02], [8.53, 1.85, 37.99], [8.5, 1.84, 34.74], [9.54, 4.97, 34.71], [9.58, 4.84, 31.24], [8.36, 1.75, 31.55], [0.51, 8.16, 41.15], [1.51, 0.8, 41.32], [1.51, 0.8, 38.02], [0.5, 8.15, 37.99], [0.5, 8.12, 34.74], [1.48, 0.79, 34.78], [1.36, 0.67, 31.55], [0.65, 7.98, 31.57], [6.52, 6.06, 41.15], [7.53, 9.21, 41.32], [7.53, 9.21, 38.02], [6.52, 6.05, 37.99], [6.55, 6.06, 34.74], [7.53, 9.21, 34.71], [7.52, 9.21, 31.25], [6.69, 6.15, 31.54]], "largest_force_eV_per_A": 0.064}, "notes_on_the_results": {"warnings": ["The Fermi level has reached r²SCAN's own conduction band, whose carriers hold it back, so the barriers are less sure. The edges are read just behind the relaxed atoms.", "LaSb has few states at its Fermi level, which its faces, strain or doping can therefore move, and it's calculated without spin–orbit coupling. On this k-mesh its slab shows a gap of 0.26 eV, within which that level is unsure, and the standard errors allow half of it.", "The comparison with measurements had no search of the whole zone, and took every spin–orbit shift from r²SCAN, so it doesn't test how the edges of BiVO₄ are found here."]}, "run_times": ["structure search with the learned potential PET-MAD and D3 (232 atoms): 464 s on 16 vCPUs (AMD EPYC).", "r²SCAN+rVV10 potentials and edges of a bulk crystal in our DFT code (24 atoms): 9 s on 16 vCPUs (AMD EPYC).", "HSE06 band edges of a bulk crystal in our DFT code (24 atoms): 12 s on 60 vCPUs (AMD EPYC).", "r²SCAN+rVV10 relaxation of a slab in our DFT code, 3 runs (40 to 232 atoms): 61 to 761 s each on 16 vCPUs (Intel Xeon).", "r²SCAN+rVV10 single point of a slab in our DFT code, 2 runs (192 to 232 atoms): 161 to 332 s each on 60 vCPUs (AMD EPYC).", "r²SCAN+rVV10 single point of a slab in our DFT code (40 atoms): 90 s on 16 vCPUs (Intel Xeon).", "HSE06 band edges of BiVO₄, at listed points and over the zone, in our DFT code (24 atoms): 27 s on 16 vCPUs (AMD EPYC).", "HSE06 band edges of BiVO₄ over the zone, without and with spin–orbit coupling, each started from r²SCAN, in our DFT code (24 atoms): 334 s on 16 vCPUs (Intel Xeon)."]}